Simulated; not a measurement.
{"series": "On metals with an adatom, a metal atom takes 2 Cl and then 1 CO", "what_changes": "the surface", "about": "These values are gathered from the members' own records, and the series may have further members that aren't given here. A pair of members is compared in the methods that have both. The methods disagree on it if two put it in opposite orders, each by more than any stated margin, and it's otherwise too close to tell if one is within that margin. Signs are counted likewise. A percentage is null where the mean size is within the margin. Agreement between methods doesn't show that they're right.", "quantities": [{"quantity": "the energy to take up the last ligand, in eV", "methods_and_checks": ["A model of a step in thermal atomic layer etching. Materials and reagents are varied systematically, so this pair needn't be a known or workable etch. Each value is the energy of its equation's right side less the left, so a large positive one is a very unfavourable step. What isn't in square brackets is a gas. Each gas is the one written molecule, though some would condense or form dimers, as those of Al and Ga do strongly. Plane-wave PAW DFT, with no zero-point terms. Learned potentials proposed the structures, r²SCAN+rVV10 converged them, and any other method is a single point on those. RPBE has no dispersion term, so can put a state that dispersion binds, as it does a large adsorbed molecule, far too high. This sort of step hasn't been checked against measurements on surfaces."], "members": [{"member": "Co(0001) with an adatom", "note": "[Co with 2 Cl] + CO → [Co with 2 Cl and 1 CO]. No carbonyl was checked against measurements, and these methods may all bind CO far too strongly. The hybrids bind two CO to gaseous CoCl₂, NiCl₂ and CuCl 24 to 59% more weakly than r²SCAN+rVV10 does. By a learned potential, the surface with 2 Cl and 1 CO on its Co atom is metastable by about 0.2 eV.", "r²SCAN+rVV10": -1.7, "rev-vdW-DF2": -1.64, "RPBE": -0.98}, {"member": "Fe(110) with an adatom", "note": "[Fe with 2 Cl] + CO → [Fe with 2 Cl and 1 CO]. No carbonyl was checked against measurements, and these methods may all bind CO far too strongly. The hybrids bind two CO to gaseous CoCl₂, NiCl₂ and CuCl 24 to 59% more weakly than r²SCAN+rVV10 does. With 2 Cl and 1 CO, a ligand is mainly bonded to a terrace atom. With 2 Cl and 1 CO, a CO is bound side-on, by its O too. By a learned potential, the surface with 2 Cl and 1 CO on its Fe atom is metastable by about 0.9 eV. Its own record lists a doubt.", "r²SCAN+rVV10": -2.29, "rev-vdW-DF2": -2.29, "RPBE": -1.65}, {"member": "Ir(111) with an adatom", "note": "[Ir with 2 Cl] + CO → [Ir with 2 Cl and 1 CO]. No carbonyl was checked against measurements, and these methods may all bind CO far too strongly. The hybrids bind two CO to gaseous CoCl₂, NiCl₂ and CuCl 24 to 59% more weakly than r²SCAN+rVV10 does. By a learned potential, the surface with 2 Cl and 1 CO on its Ir atom is metastable by about 0.2 eV.", "r²SCAN+rVV10": -2.33, "rev-vdW-DF2": -2.17, "RPBE": -1.89}, {"member": "Ni(111) with an adatom", "note": "[Ni with 2 Cl] + CO → [Ni with 2 Cl and 1 CO]. No carbonyl was checked against measurements, and these methods may all bind CO far too strongly. The hybrids bind two CO to gaseous CoCl₂, NiCl₂ and CuCl 24 to 59% more weakly than r²SCAN+rVV10 does. By a learned potential, the surface with 2 Cl and 1 CO on its Ni atom is metastable by about 0.3 eV.", "r²SCAN+rVV10": -1.87, "rev-vdW-DF2": -1.58, "RPBE": -0.83}, {"member": "Rh(111) with an adatom", "note": "[Rh with 2 Cl] + CO → [Rh with 2 Cl and 1 CO]. No carbonyl was checked against measurements, and these methods may all bind CO far too strongly. The hybrids bind two CO to gaseous CoCl₂, NiCl₂ and CuCl 24 to 59% more weakly than r²SCAN+rVV10 does. By DFT, the surface with 2 Cl and 1 CO on its Rh atom is metastable by about 0.4 eV. Its own record lists a doubt.", "r²SCAN+rVV10": -2.03, "rev-vdW-DF2": -1.79, "RPBE": -1.28}, {"member": "Ru(0001) with an adatom", "note": "[Ru with 2 Cl] + CO → [Ru with 2 Cl and 1 CO]. No carbonyl was checked against measurements, and these methods may all bind CO far too strongly. The hybrids bind two CO to gaseous CoCl₂, NiCl₂ and CuCl 24 to 59% more weakly than r²SCAN+rVV10 does. With 2 Cl and 1 CO, a CO is bound side-on, by its O too. By a learned potential, the surface with 2 Cl and 1 CO on its Ru atom is metastable by about 0.6 eV. Its own record lists a doubt.", "r²SCAN+rVV10": -1.89, "rev-vdW-DF2": -1.64, "RPBE": -1.05}], "agreement": {"margin": 0.03, "rev-vdW-DF2 against r²SCAN+rVV10": {"on_each_member's_sign": {"agree": 6, "disagree": 0}, "on_each_pair's_order": {"agree": 11, "disagree": 2, "too_close_to_tell": 2}, "mean_difference": 0.167, "mean_absolute_difference_as_percent_of_the_mean_size": 8.3, "mean_absolute_difference_in_changes_between_members_as_percent_of_their_mean_size": 46.2}, "RPBE against r²SCAN+rVV10": {"on_each_member's_sign": {"agree": 6, "disagree": 0}, "on_each_pair's_order": {"agree": 13, "disagree": 1, "too_close_to_tell": 1}, "mean_difference": 0.738, "mean_absolute_difference_as_percent_of_the_mean_size": 36.6, "mean_absolute_difference_in_changes_between_members_as_percent_of_their_mean_size": 79.8}}}, {"quantity": "the energy for the atom to leave with its ligands, in eV", "methods_and_checks": ["A model of a step in thermal atomic layer etching. Materials and reagents are varied systematically, so this pair needn't be a known or workable etch. Each value is the energy of its equation's right side less the left, so a large positive one is a very unfavourable step. What isn't in square brackets is a gas. Each gas is the one written molecule, though some would condense or form dimers, as those of Al and Ga do strongly. Plane-wave PAW DFT, with no zero-point terms. Learned potentials proposed the structures, r²SCAN+rVV10 converged them, and any other method is a single point on those. RPBE has no dispersion term, so can put a state that dispersion binds, as it does a large adsorbed molecule, far too high. This sort of step hasn't been checked against measurements on surfaces."], "members": [{"member": "Co(0001) with an adatom", "note": "[Co with 2 Cl and 1 CO] → [flat surface] + CoCl₂(CO). No carbonyl was checked against measurements, and these methods may all bind CO far too strongly. The hybrids bind two CO to gaseous CoCl₂, NiCl₂ and CuCl 24 to 59% more weakly than r²SCAN+rVV10 does. In r²SCAN+rVV10 another spin of CoCl₂(CO) lies within 0.3 eV, which the other methods didn't calculate and may prefer. By a learned potential, the surface with 2 Cl and 1 CO on its Co atom is metastable by about 0.2 eV.", "r²SCAN+rVV10": 4.26, "rev-vdW-DF2": 3.61, "RPBE": 1.95}, {"member": "Fe(110) with an adatom", "note": "[Fe with 2 Cl and 1 CO] → [flat surface] + FeCl₂(CO). No carbonyl was checked against measurements, and these methods may all bind CO far too strongly. The hybrids bind two CO to gaseous CoCl₂, NiCl₂ and CuCl 24 to 59% more weakly than r²SCAN+rVV10 does. With 2 Cl and 1 CO, a ligand is mainly bonded to a terrace atom. With 2 Cl and 1 CO, a CO is bound side-on, by its O too. By a learned potential, the surface with 2 Cl and 1 CO on its Fe atom is metastable by about 0.9 eV. Its own record lists a doubt.", "r²SCAN+rVV10": 5.17, "rev-vdW-DF2": 4.89, "RPBE": 3.12}, {"member": "Ir(111) with an adatom", "note": "[Ir with 2 Cl and 1 CO] → [flat surface] + IrCl₂(CO). No carbonyl was checked against measurements, and these methods may all bind CO far too strongly. The hybrids bind two CO to gaseous CoCl₂, NiCl₂ and CuCl 24 to 59% more weakly than r²SCAN+rVV10 does. By a learned potential, the surface with 2 Cl and 1 CO on its Ir atom is metastable by about 0.2 eV.", "r²SCAN+rVV10": 4.33, "rev-vdW-DF2": 3.98, "RPBE": 2.45}, {"member": "Ni(111) with an adatom", "note": "[Ni with 2 Cl and 1 CO] → [flat surface] + NiCl₂(CO). No carbonyl was checked against measurements, and these methods may all bind CO far too strongly. The hybrids bind two CO to gaseous CoCl₂, NiCl₂ and CuCl 24 to 59% more weakly than r²SCAN+rVV10 does. In r²SCAN+rVV10 another spin of NiCl₂(CO) lies within 0.3 eV, which the other methods didn't calculate and may prefer. By a learned potential, the surface with 2 Cl and 1 CO on its Ni atom is metastable by about 0.3 eV.", "r²SCAN+rVV10": 4.33, "rev-vdW-DF2": 3.92, "RPBE": 2.13}, {"member": "Rh(111) with an adatom", "note": "[Rh with 2 Cl and 1 CO] → [flat surface] + RhCl₂(CO). No carbonyl was checked against measurements, and these methods may all bind CO far too strongly. The hybrids bind two CO to gaseous CoCl₂, NiCl₂ and CuCl 24 to 59% more weakly than r²SCAN+rVV10 does. By DFT, the surface with 2 Cl and 1 CO on its Rh atom is metastable by about 0.4 eV. Its own record lists a doubt.", "r²SCAN+rVV10": 4.53, "rev-vdW-DF2": 4.0, "RPBE": 2.33}, {"member": "Ru(0001) with an adatom", "note": "[Ru with 2 Cl and 1 CO] → [flat surface] + RuCl₂(CO). No carbonyl was checked against measurements, and these methods may all bind CO far too strongly. The hybrids bind two CO to gaseous CoCl₂, NiCl₂ and CuCl 24 to 59% more weakly than r²SCAN+rVV10 does. With 2 Cl and 1 CO, a CO is bound side-on, by its O too. In r²SCAN+rVV10 another spin of RuCl₂(CO) lies within 0.3 eV, which the other methods didn't calculate and may prefer. By a learned potential, the surface with 2 Cl and 1 CO on its Ru atom is metastable by about 0.6 eV. Its own record lists a doubt.", "r²SCAN+rVV10": 4.74, "rev-vdW-DF2": 4.51, "RPBE": 2.54}], "agreement": {"margin": 0.03, "all methods but RPBE": {"on_each_member's_sign": {"agree": 6, "disagree": 0}, "on_each_pair's_order": {"agree": 13, "disagree": 0, "too_close_to_tell": 2}}, "all methods": {"on_each_member's_sign": {"agree": 6, "disagree": 0}, "on_each_pair's_order": {"agree": 13, "disagree": 1, "too_close_to_tell": 1}}, "rev-vdW-DF2 against r²SCAN+rVV10": {"on_each_member's_sign": {"agree": 6, "disagree": 0}, "on_each_pair's_order": {"agree": 13, "disagree": 0, "too_close_to_tell": 2}, "mean_difference": -0.408, "mean_absolute_difference_as_percent_of_the_mean_size": 9.0, "mean_absolute_difference_in_changes_between_members_as_percent_of_their_mean_size": 48.7}, "RPBE against r²SCAN+rVV10": {"on_each_member's_sign": {"agree": 6, "disagree": 0}, "on_each_pair's_order": {"agree": 13, "disagree": 1, "too_close_to_tell": 1}, "mean_difference": -2.14, "mean_absolute_difference_as_percent_of_the_mean_size": 46.9, "mean_absolute_difference_in_changes_between_members_as_percent_of_their_mean_size": 43.5}}}, {"quantity": "the energy of the whole removal from this site, in eV", "methods_and_checks": ["A model of a step in thermal atomic layer etching. Materials and reagents are varied systematically, so this pair needn't be a known or workable etch. Each value is the energy of its equation's right side less the left, so a large positive one is a very unfavourable step. What isn't in square brackets is a gas. Each gas is the one written molecule, though some would condense or form dimers, as those of Al and Ga do strongly. Plane-wave PAW DFT, with no zero-point terms. Learned potentials proposed the structures, r²SCAN+rVV10 converged them, and any other method is a single point on those. RPBE has no dispersion term, so can put a state that dispersion binds, as it does a large adsorbed molecule, far too high. This sort of step hasn't been checked against measurements on surfaces."], "members": [{"member": "Co(0001) with an adatom", "note": "[surface] + 2 HCl + CO → [flat surface] + CoCl₂(CO) + H₂. No carbonyl was checked against measurements, and these methods may all bind CO far too strongly. The hybrids bind two CO to gaseous CoCl₂, NiCl₂ and CuCl 24 to 59% more weakly than r²SCAN+rVV10 does. In r²SCAN+rVV10 another spin of CoCl₂(CO) lies within 0.3 eV, which the other methods didn't calculate and may prefer.", "r²SCAN+rVV10": -0.73, "rev-vdW-DF2": -0.78, "RPBE": -0.75}, {"member": "Fe(110) with an adatom", "note": "[surface] + 2 HCl + CO → [flat surface] + FeCl₂(CO) + H₂. No carbonyl was checked against measurements, and these methods may all bind CO far too strongly. The hybrids bind two CO to gaseous CoCl₂, NiCl₂ and CuCl 24 to 59% more weakly than r²SCAN+rVV10 does. Its own record lists a doubt.", "r²SCAN+rVV10": -0.95, "rev-vdW-DF2": -0.78, "RPBE": -0.96}, {"member": "Ir(111) with an adatom", "note": "[surface] + 2 HCl + CO → [flat surface] + IrCl₂(CO) + H₂. No carbonyl was checked against measurements, and these methods may all bind CO far too strongly. The hybrids bind two CO to gaseous CoCl₂, NiCl₂ and CuCl 24 to 59% more weakly than r²SCAN+rVV10 does.", "r²SCAN+rVV10": -0.92, "rev-vdW-DF2": -0.76, "RPBE": -1.01}, {"member": "Ni(111) with an adatom", "note": "[surface] + 2 HCl + CO → [flat surface] + NiCl₂(CO) + H₂. No carbonyl was checked against measurements, and these methods may all bind CO far too strongly. The hybrids bind two CO to gaseous CoCl₂, NiCl₂ and CuCl 24 to 59% more weakly than r²SCAN+rVV10 does. In r²SCAN+rVV10 another spin of NiCl₂(CO) lies within 0.3 eV, which the other methods didn't calculate and may prefer.", "r²SCAN+rVV10": -1.1, "rev-vdW-DF2": -0.57, "RPBE": -0.72}, {"member": "Rh(111) with an adatom", "note": "[surface] + 2 HCl + CO → [flat surface] + RhCl₂(CO) + H₂. No carbonyl was checked against measurements, and these methods may all bind CO far too strongly. The hybrids bind two CO to gaseous CoCl₂, NiCl₂ and CuCl 24 to 59% more weakly than r²SCAN+rVV10 does. Its own record lists a doubt.", "r²SCAN+rVV10": -0.78, "rev-vdW-DF2": -0.75, "RPBE": -0.83}, {"member": "Ru(0001) with an adatom", "note": "[surface] + 2 HCl + CO → [flat surface] + RuCl₂(CO) + H₂. No carbonyl was checked against measurements, and these methods may all bind CO far too strongly. The hybrids bind two CO to gaseous CoCl₂, NiCl₂ and CuCl 24 to 59% more weakly than r²SCAN+rVV10 does. In r²SCAN+rVV10 another spin of RuCl₂(CO) lies within 0.3 eV, which the other methods didn't calculate and may prefer. Its own record lists a doubt.", "r²SCAN+rVV10": -0.53, "rev-vdW-DF2": -0.24, "RPBE": -0.65}], "agreement": {"margin": 0.03, "all methods but RPBE": {"on_each_member's_sign": {"agree": 6, "disagree": 0}, "on_each_pair's_order": {"agree": 5, "disagree": 4, "too_close_to_tell": 6}}, "all methods": {"on_each_member's_sign": {"agree": 6, "disagree": 0}, "on_each_pair's_order": {"agree": 5, "disagree": 4, "too_close_to_tell": 6}}, "rev-vdW-DF2 against r²SCAN+rVV10": {"on_each_member's_sign": {"agree": 6, "disagree": 0}, "on_each_pair's_order": {"agree": 5, "disagree": 4, "too_close_to_tell": 6}, "mean_difference": 0.188, "mean_absolute_difference_as_percent_of_the_mean_size": 24.6, "mean_absolute_difference_in_changes_between_members_as_percent_of_their_mean_size": 101.1}, "RPBE against r²SCAN+rVV10": {"on_each_member's_sign": {"agree": 6, "disagree": 0}, "on_each_pair's_order": {"agree": 10, "disagree": 3, "too_close_to_tell": 2}, "mean_difference": 0.015, "mean_absolute_difference_as_percent_of_the_mean_size": 13.4, "mean_absolute_difference_in_changes_between_members_as_percent_of_their_mean_size": 75.9}}}, {"quantity": "the energy of the whole removal from the bulk crystal, in eV", "methods_and_checks": ["A model of a step in thermal atomic layer etching. Materials and reagents are varied systematically, so this pair needn't be a known or workable etch. Each value is the energy of its equation's right side less the left, so a large positive one is a very unfavourable step. What isn't in square brackets is a gas. Each gas is the one written molecule, though some would condense or form dimers, as those of Al and Ga do strongly. Plane-wave PAW DFT, with no zero-point terms. Learned potentials proposed the structures, r²SCAN+rVV10 converged them, and any other method is a single point on those. RPBE has no dispersion term, so can put a state that dispersion binds, as it does a large adsorbed molecule, far too high. This sort of step hasn't been checked against measurements on surfaces."], "members": [{"member": "Co(0001) with an adatom", "note": "[Co's share of the crystal] + 2 HCl + CO → CoCl₂(CO) + H₂. No carbonyl was checked against measurements, and these methods may all bind CO far too strongly. The hybrids bind two CO to gaseous CoCl₂, NiCl₂ and CuCl 24 to 59% more weakly than r²SCAN+rVV10 does. In r²SCAN+rVV10 another spin of CoCl₂(CO) lies within 0.3 eV, which the other methods didn't calculate and may prefer. It doesn't depend on the face.", "r²SCAN+rVV10": 0.12, "rev-vdW-DF2": 0.3, "RPBE": 0.09}, {"member": "Fe(110) with an adatom", "note": "[Fe's share of the crystal] + 2 HCl + CO → FeCl₂(CO) + H₂. No carbonyl was checked against measurements, and these methods may all bind CO far too strongly. The hybrids bind two CO to gaseous CoCl₂, NiCl₂ and CuCl 24 to 59% more weakly than r²SCAN+rVV10 does. It doesn't depend on the face. Its own record lists a doubt.", "r²SCAN+rVV10": -0.36, "rev-vdW-DF2": 0.05, "RPBE": -0.27}, {"member": "Ir(111) with an adatom", "note": "[Ir's share of the crystal] + 2 HCl + CO → IrCl₂(CO) + H₂. No carbonyl was checked against measurements, and these methods may all bind CO far too strongly. The hybrids bind two CO to gaseous CoCl₂, NiCl₂ and CuCl 24 to 59% more weakly than r²SCAN+rVV10 does. It doesn't depend on the face.", "r²SCAN+rVV10": 1.22, "rev-vdW-DF2": 1.23, "RPBE": 0.78}, {"member": "Ni(111) with an adatom", "note": "[Ni's share of the crystal] + 2 HCl + CO → NiCl₂(CO) + H₂. No carbonyl was checked against measurements, and these methods may all bind CO far too strongly. The hybrids bind two CO to gaseous CoCl₂, NiCl₂ and CuCl 24 to 59% more weakly than r²SCAN+rVV10 does. In r²SCAN+rVV10 another spin of NiCl₂(CO) lies within 0.3 eV, which the other methods didn't calculate and may prefer. It doesn't depend on the face.", "r²SCAN+rVV10": 0.21, "rev-vdW-DF2": 0.57, "RPBE": 0.28}, {"member": "Rh(111) with an adatom", "note": "[Rh's share of the crystal] + 2 HCl + CO → RhCl₂(CO) + H₂. No carbonyl was checked against measurements, and these methods may all bind CO far too strongly. The hybrids bind two CO to gaseous CoCl₂, NiCl₂ and CuCl 24 to 59% more weakly than r²SCAN+rVV10 does. It doesn't depend on the face. Its own record lists a doubt.", "r²SCAN+rVV10": 0.81, "rev-vdW-DF2": 0.86, "RPBE": 0.46}, {"member": "Ru(0001) with an adatom", "note": "[Ru's share of the crystal] + 2 HCl + CO → RuCl₂(CO) + H₂. No carbonyl was checked against measurements, and these methods may all bind CO far too strongly. The hybrids bind two CO to gaseous CoCl₂, NiCl₂ and CuCl 24 to 59% more weakly than r²SCAN+rVV10 does. In r²SCAN+rVV10 another spin of RuCl₂(CO) lies within 0.3 eV, which the other methods didn't calculate and may prefer. It doesn't depend on the face. Its own record lists a doubt.", "r²SCAN+rVV10": 1.2, "rev-vdW-DF2": 1.49, "RPBE": 0.94}], "agreement": {"margin": 0.03, "all methods but RPBE": {"on_each_member's_sign": {"agree": 5, "disagree": 1}, "on_each_pair's_order": {"agree": 14, "disagree": 0, "too_close_to_tell": 1}}, "all methods": {"on_each_member's_sign": {"agree": 5, "disagree": 1}, "on_each_pair's_order": {"agree": 14, "disagree": 0, "too_close_to_tell": 1}}, "rev-vdW-DF2 against r²SCAN+rVV10": {"on_each_member's_sign": {"agree": 5, "disagree": 1}, "on_each_pair's_order": {"agree": 14, "disagree": 0, "too_close_to_tell": 1}, "mean_difference": 0.217, "mean_absolute_difference_as_percent_of_the_mean_size": 33.2, "mean_absolute_difference_in_changes_between_members_as_percent_of_their_mean_size": 25.9}, "RPBE against r²SCAN+rVV10": {"on_each_member's_sign": {"agree": 6, "disagree": 0}, "on_each_pair's_order": {"agree": 14, "disagree": 0, "too_close_to_tell": 1}, "mean_difference": -0.153, "mean_absolute_difference_as_percent_of_the_mean_size": 31.6, "mean_absolute_difference_in_changes_between_members_as_percent_of_their_mean_size": 35.3}}}]}